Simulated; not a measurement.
{"series": "The antiphase boundary on (1 1 0) in zinc-blende AlSb, by free carriers", "what_changes": "the free carriers", "about": "These values are gathered from the members' own records, and the series may have further members that aren't given here. A pair of members is compared in the methods that have both. The methods disagree on it if two put it in opposite orders, each by more than any stated margin, and it's otherwise too close to tell if one is within that margin. Signs are counted likewise. A percentage is null where the mean size is within the margin. Agreement between methods doesn't show that they're right.", "quantities": [{"quantity": "the fault's energy, in mJ/m²", "methods_and_checks": [{"for": ["10×10²⁰ free electrons per cm³", "2×10²⁰ free electrons per cm³", "2×10²⁰ free holes per cm³", "10×10²⁰ free holes per cm³"], "about": "r²SCAN relaxed a member in the DFT code, with plane waves and PAW, and any other functional is a single point on that structure, scaled to its own volume but for HSE06 and TASK. The carriers have a uniform background of opposite charge in place of dopants, in the neutral crystal's lattice. The smearing weakens their binding, and a deep level can draw only on the carriers of this short cell. Boundaries of this sort haven't been checked against measurements. The effect of strain or of carriers hasn't been checked against measurements."}, {"for": ["none"], "about": "r²SCAN relaxed a member in the DFT code, with plane waves and PAW, and any other functional is a single point on that structure, scaled to its own volume but for HSE06 and TASK. Boundaries of this sort haven't been checked against measurements."}], "members": [{"member": "10×10²⁰ free electrons per cm³", "note": "In HSE06 the DFT code warned of excitonic_instability. That is a numerical caution on a cell with little or no gap, and not a finding.", "r2SCAN": 403.0, "HSE06": 400.0, "PBEsol": 363.0, "LDA": 384.0}, {"member": "2×10²⁰ free electrons per cm³", "note": "In HSE06 the DFT code warned of excitonic_instability. That is a numerical caution on a cell with little or no gap, and not a finding.", "r2SCAN": 437.0, "HSE06": 425.0, "PBEsol": 388.0, "LDA": 407.0}, {"member": "none", "r2SCAN": 444.0, "HSE06": 430.0, "PBEsol": 394.0, "LDA": 413.0}, {"member": "2×10²⁰ free holes per cm³", "note": "In HSE06 the DFT code warned of excitonic_instability. That is a numerical caution on a cell with little or no gap, and not a finding.", "r2SCAN": 422.0, "HSE06": 407.0, "PBEsol": 374.0, "LDA": 393.0}, {"member": "10×10²⁰ free holes per cm³", "note": "In HSE06 the DFT code warned of excitonic_instability. That is a numerical caution on a cell with little or no gap, and not a finding.", "r2SCAN": 378.0, "HSE06": 359.0, "PBEsol": 336.0, "LDA": 353.0}], "agreement": {"margin": 2.0, "all methods": {"on_each_member's_sign": {"agree": 5, "disagree": 0}, "on_each_pair's_order": {"agree": 10, "disagree": 0}}, "HSE06 against r2SCAN": {"on_each_member's_sign": {"agree": 5, "disagree": 0}, "on_each_pair's_order": {"agree": 10, "disagree": 0}, "mean_difference": -12.6, "mean_absolute_difference_as_percent_of_the_mean_size": 3.0, "mean_absolute_difference_in_changes_between_members_as_percent_of_their_mean_size": 21.1}, "PBEsol against r2SCAN": {"on_each_member's_sign": {"agree": 5, "disagree": 0}, "on_each_pair's_order": {"agree": 10, "disagree": 0}, "mean_difference": -45.8, "mean_absolute_difference_as_percent_of_the_mean_size": 11.0, "mean_absolute_difference_in_changes_between_members_as_percent_of_their_mean_size": 16.3}, "LDA against r2SCAN": {"on_each_member's_sign": {"agree": 5, "disagree": 0}, "on_each_pair's_order": {"agree": 10, "disagree": 0}, "mean_difference": -26.8, "mean_absolute_difference_as_percent_of_the_mean_size": 6.4, "mean_absolute_difference_in_changes_between_members_as_percent_of_their_mean_size": 17.5}}}]}